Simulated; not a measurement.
{"property": "nucleation of a metal on a surface: a small cluster, flat against heaped", "metal": "Cu", "atoms": 6, "substrate": "TiN(111), with a full layer of NH in the places of the next N", "series": ["Cu clusters on TiN(111), with a full layer of NH in the places of the next N, by the number of atoms", "Clusters of 6 atoms on TiN(111), with a full layer of NH in the places of the next N, by the metal", "Clusters of 6 Cu atoms, by the substrate"], "slab": "The slab was cut from the bulk crystal, with 7 atomic layers, of which 4 are Ti. The lowest 3 are held at the bulk's places. A held layer of O covers its back. Its cell has 120 atoms. The full, ordered layer is an idealised ending.", "method": "Plane-wave PAW DFT, with a dipole correction, a 3×3 k-mesh and 0.15 eV of Gaussian smearing, from which the energies are extrapolated to none. r²SCAN+rVV10 (cutoff 570 eV) chose the structures. RPBE (510 eV) and PBEsol (510 eV) relaxed those again wherever they give a value, with no wider search. All are on r²SCAN+rVV10's lattice. In the DFT code each final energy had a search for lower electronic states with collinear spins, which doesn't try every magnetic order. There is no spin–orbit, zero-point or thermal term, and no vibrations were calculated. The free atom is in each method's lowest state, which needn't be the real atom's.", "search": "The learned potentials PET-MAD-S v1.6.0 and PET-OMat-S v1.0.0 (with D3) and a third one relaxed 598 random, grown and altered starts, some of them as deep as the lone adatom, and any that split or came within 4.3 Å of its periodic image was dropped. r²SCAN+rVV10 at 450 eV on a 2×2 k-mesh shifted off Γ began to relax 38 of their low structures, and went on with 18, of which 5 had the full settings. A potential also chose some of the relaxations' steps, but every structure here ends on DFT's own forces (at most 0.06 eV/Å, or 0.08 in the other relaxed methods).", "definitions": "A cluster is heaped if an atom sits on top of others, or stands over 1.2 Å above one and clearly further from the slab, so an upright one counts. Any other is called flat, and can be tilted, puckered or even three-dimensional. Either may be a saddle. One under which a bond of the slab has parted counts apart, as reacted. Reactions, alloying and defects weren't searched for. But for their difference, the energies are of the lower of flat and heaped, and a positive binding is a gain.", "known_errors": "This method missed our own marks against measurements. In r²SCAN+rVV10, dimers' binding on metals had a median error of 47% (0.09 eV; always guessing the measured median gives 34%), too strong in 6 of 14, with the right sign in 10 of 11 changes over 0.1 eV. Lone atoms' binding, nearly all on metals, had a median error of 26% (0.53 eV; always guessing the measured median gives 15%), too strong in 21 of 26, with the right sign in 48 of 62 changes over 0.1 eV. Whether the flat cluster of six is the lower gave the observed wetting in 50 of 59 pairs, and wrongly said 'wets' in 9 and 'does not wet' in 0, while guessing that metals alone are wetted gets 50. No nitride, silica or passivated face was among these. A search of twice the effort from another seed, on 25 random pairs of this sort, ended over 0.1 eV lower for 8 of 129 structures and as much higher for 1 (by at most 1.2 eV, or 11% of that one's binding against free atoms). It found 6 forms that the first hadn't, and missed 3. With a denser mesh (and a metal one layer thicker) or a wider sheet, the binding per atom of 12 clusters of four against free atoms moved by at most 0.09 eV (2%). Heaped less flat moved by at most 0.11 eV (10% of its mean size), but for one case whose new search missed the lowest heap, by 2.0 eV.", "doubts": ["Some of these results are doubtful; see the notes after them."], "energies_eV": {"binding per atom, against lone adatoms": {"r²SCAN+rVV10": 0.47, "RPBE": 0.68, "PBEsol": 0.23}, "binding of the last atom, against a lone adatom": {"r²SCAN+rVV10": 0.71, "RPBE": 0.59, "PBEsol": 0.46}, "energy per atom over the bulk metal": {"r²SCAN+rVV10": 1.58, "RPBE": 1.34, "PBEsol": 1.49}, "binding per atom, against free atoms": {"r²SCAN+rVV10": 2.55, "RPBE": 1.7, "PBEsol": 2.59}, "binding against two clusters, of 4 and 2 atoms": {"r²SCAN+rVV10": 1.42, "RPBE": 1.55, "PBEsol": 0.74}, "binding against two clusters, of 3 and 3 atoms": {"r²SCAN+rVV10": 0.79, "PBEsol": 0.57}}, "agreement_on_the_sign": {"binding per atom, against lone adatoms": "all 3 methods agree"}, "changes_of_form": ["Of the flat structures that r²SCAN+rVV10 followed, 2 came too near its periodic image and 13 became heaped. So the one that is given may be barely stable, or a saddle."], "reacted_over_the_lowest_intact_in_r²SCAN+rVV10_eV": -0.79, "structures_in_r²SCAN+rVV10": {"surface_cell_ang": [[10.35, 0.0], [-5.17, 8.96]], "flat": {"shape": "planar", "raised_atoms": 0, "distances_between_neighbours_ang": [2.31, 2.31, 2.31, 2.31, 2.31, 2.31], "each_atom's_nearest_in_the_slab_ang": ["N 1.99, N 1.99", "N 1.99, N 1.99", "N 2.05, N 2.05, H 2.34", "N 2.05, N 2.05, H 2.33", "N 1.99, N 2.00", "N 2.05, N 2.05, H 2.33"], "heights_over_the_clean_slab's_highest_atom_but_H_ang": [1.48, 1.48, 1.53, 1.53, 1.49, 1.53], "largest_move_of_a_slab_atom_but_H_ang": 0.21, "bader_charge_e": 1.98, "atoms'_Hirshfeld_moments_muB": [0.0, 0.0, 0.0, 0.0, 0.0, 0.0], "moment_of_the_cell_muB": 0.0, "work_function_eV": 4.01, "binding_within_the_cluster_lifted_off_and_frozen_eV": 9.9, "binding_of_that_frozen_cluster_to_the_slab_eV": 3.08, "distance_to_its_periodic_image_ang": 5.7, "atoms_from_its_middle_ang": ["Cu -1.17 -2.03 -0.03", "Cu -1.17 2.03 -0.02", "Cu -2.27 0.00 0.02", "Cu 1.13 1.96 0.03", "Cu 2.35 0.00 -0.02", "Cu 1.14 -1.96 0.02"], "nearest_slab_atoms_ang": ["N -0.01 -3.03 -1.30", "N -2.62 -1.53 -1.30", "N -0.01 3.03 -1.30", "N 2.63 1.50 -1.30", "N -2.62 1.53 -1.30", "N 2.63 -1.51 -1.30", "H 0.00 0.00 -0.52", "H 3.36 1.99 -0.77", "H 0.04 3.91 -0.76", "H -3.41 1.92 -0.77", "H 3.36 -1.99 -0.77", "H 0.04 -3.91 -0.76", "H -3.41 -1.92 -0.76", "Ti 0.87 -1.52 -2.59", "Ti -1.76 0.00 -2.59", "Ti 0.87 1.52 -2.59", "N 0.00 0.00 -1.55", "Ti -1.72 -2.99 -2.57", "Ti -1.72 2.98 -2.57", "Ti 3.44 0.00 -2.57", "H 5.20 0.00 -0.48", "H -2.60 4.50 -0.48", "H -2.60 -4.50 -0.48", "N 5.17 0.00 -1.49", "N -2.59 4.48 -1.49", "N -2.59 -4.48 -1.49"]}, "heaped": {"shape": "three-dimensional", "raised_atoms": 3, "distances_between_neighbours_ang": [2.33, 2.34, 2.35, 2.36, 2.36, 2.39, 2.43, 2.44, 2.55, 2.6, 2.6, 2.62], "each_atom's_nearest_in_the_slab_ang": ["N 2.04, N 2.08, H 2.22, H 2.27", "N 2.07, N 2.10, H 2.16, H 2.22, H 2.30", "H 2.88", "H 2.06", "N 2.01, H 2.16, H 2.19, H 2.30", "H 2.91"], "heights_over_the_clean_slab's_highest_atom_but_H_ang": [1.47, 1.46, 3.34, 2.8, 1.66, 3.44], "largest_move_of_a_slab_atom_but_H_ang": 0.14, "bader_charge_e": 0.78, "atoms'_Hirshfeld_moments_muB": [0.0, 0.0, 0.1, 0.1, 0.0, 0.1], "moment_of_the_cell_muB": 0.4, "work_function_eV": 3.67, "binding_within_the_cluster_lifted_off_and_frozen_eV": 11.88, "binding_of_that_frozen_cluster_to_the_slab_eV": 3.44, "distance_to_its_periodic_image_ang": 6.3, "atoms_from_its_middle_ang": ["Cu -0.15 1.00 -0.90", "Cu 2.04 -0.43 -0.90", "Cu 1.27 0.82 0.98", "Cu 0.14 -1.15 0.44", "Cu -1.99 -0.82 -0.70", "Cu -1.32 0.58 1.08"], "nearest_slab_atoms_ang": ["N -2.66 -1.93 -2.23", "N -0.11 2.53 -2.26", "H -0.02 -1.15 -1.61", "N 2.47 -1.92 -2.28", "N -0.12 -0.45 -2.39", "N 2.52 1.07 -2.30", "H -3.03 -2.54 -1.49", "H 2.65 1.58 -1.43", "H 2.53 -2.52 -1.45", "H -0.01 3.15 -1.45", "H -2.77 1.24 -1.35", "N -2.71 1.07 -2.36", "Ti 0.78 1.06 -3.43", "Ti -1.85 -0.44 -3.43", "Ti 3.36 -0.44 -3.37", "H -0.07 -3.37 -1.35", "H 5.15 -0.43 -1.33", "Ti 0.79 -1.96 -3.52", "N 5.09 -0.44 -2.35"]}, "reacted": {"shape": "three-dimensional", "distances_between_neighbours_ang": [2.31, 2.33, 2.35, 2.37, 2.39, 2.41, 2.46, 2.51, 2.52, 2.81], "each_atom's_nearest_in_the_slab_ang": ["N 1.93, N 1.98", "H 1.66", "H 1.58, N 1.93, N 2.20", "N 1.98, N 2.12", "N 1.97, H 2.15, H 2.21, N 2.24", "H 3.06, H 3.47"], "heights_over_the_clean_slab's_highest_atom_but_H_ang": [1.24, 2.81, 1.49, 1.39, 1.52, 3.44], "slab_bonds_parted": {"H–N": 1}, "largest_move_of_a_slab_atom_but_H_ang": 0.26, "bader_charge_e": 1.85, "atoms'_Hirshfeld_moments_muB": [0.0, 0.0, 0.0, 0.0, 0.0, 0.0], "moment_of_the_cell_muB": 0.0, "work_function_eV": 3.24, "distance_to_its_periodic_image_ang": 6.3, "atoms_from_its_middle_ang": ["Cu -2.04 0.42 -0.74", "Cu -0.08 0.59 0.83", "Cu -0.67 2.45 -0.49", "Cu -0.24 -1.35 -0.59", "Cu 2.06 -0.71 -0.46", "Cu 0.96 -1.40 1.46"], "nearest_slab_atoms_ang": ["H -0.05 2.25 0.95", "N -1.79 1.89 -1.96", "N 3.41 -1.10 -1.84", "N -1.84 -1.26 -1.76", "N 0.80 -2.65 -1.91", "H 0.83 0.93 -1.12", "N 0.79 3.31 -1.90", "H 4.03 -1.47 -1.11", "N 0.82 0.37 -1.98", "H 1.13 -3.13 -1.07", "H 1.27 3.58 -1.04", "H -2.48 -1.87 -1.24", "H -4.60 0.33 -0.94", "N -4.37 0.35 -1.93", "Ti -0.90 0.39 -3.12", "Ti 1.69 -1.16 -3.05", "Ti -0.92 3.33 -3.00", "H -1.80 4.92 -0.95", "Ti -0.90 -2.66 -3.04", "H 3.37 1.85 -0.96", "Ti -3.48 1.85 -3.00", "N -1.79 4.86 -1.97", "Ti -3.56 -1.14 -3.08", "H -1.74 -4.15 -0.95", "N 3.38 1.87 -1.98"]}}, "lone_adatom": {"binding_against_the_free_atom_eV": {"r²SCAN+rVV10": 2.08, "RPBE": 1.03, "PBEsol": 2.36}, "in_r²SCAN+rVV10": {"each_atom's_nearest_in_the_slab_ang": ["N 1.94, N 1.94, N 1.94"], "heights_over_the_clean_slab's_highest_atom_but_H_ang": [0.87], "largest_move_of_a_slab_atom_but_H_ang": 0.11, "bader_charge_e": 0.58, "atoms'_Hirshfeld_moments_muB": [0.0], "moment_of_the_cell_muB": 0.0, "work_function_eV": 2.42}}, "free_atom's_unpaired_electrons": {"r²SCAN+rVV10": 1.0, "RPBE": 1.0, "PBEsol": 1.0}, "bulk_metal_cohesive_energy_eV": {"r²SCAN+rVV10": 4.14, "RPBE": 3.04, "PBEsol": 4.08}, "clean_slab_in_r²SCAN+rVV10": {"work_function_eV": 2.51}, "other_runs": "Those of the lone adatom, the clean slab and the other references are in this pair's record of two atoms, and each smaller cluster's in its own.", "notes_on_the_results": {"doubts": ["The lone adatom is only metastable. A separate search found one that stretches or opens a bond of the surface, and is more strongly bound by 0.40 eV in r²SCAN+rVV10 (16% of its binding) and 0.56 eV in RPBE (35% of its binding).", "No energy in RPBE is given that would use r²SCAN+rVV10's flat cluster of 3. ", "With 6 Cu, a flat structure that was about 1.0 eV lower on the rough settings didn't keep that form as it was relaxed further. So the flat one that is left lies high, and the energies that would rest on it are left out.", "With 4, 5 and 6 Cu a reacted structure lies lower in r²SCAN+rVV10, so the intact ones that the energies use are only metastable."]}, "run_times": ["relaxations with a learned potential, and not DFT, 4 runs (126 atoms): 2 to 34 s each on one shared H100.", "search for a cluster's structures on the learned potential PET-MAD-S v1.6.0 (126 atoms): 639 s on 8 vCPUs (Intel Xeon).", "search for a cluster's structures on the learned potential PET-OMat-S v1.0.0 (126 atoms): 549 s on 8 vCPUs (Intel Xeon).", "r²SCAN+rVV10 points of a first look at a cluster (first steps chosen on PET-MAD-S v1.6.0, corrected to them), in the DFT code, 14 runs (126 atoms): 87 to 290 s each on 8 vCPUs (AMD EPYC, Intel Xeon).", "r²SCAN+rVV10 points of a first look at a cluster (first steps chosen on PET-OMat-S v1.0.0, corrected to them), in the DFT code, 11 runs (126 atoms): 88 to 389 s each on 8 vCPUs (AMD EPYC, Intel Xeon).", "r²SCAN+rVV10 points of a first look at a cluster, in the DFT code, 4 runs (126 atoms): 83 to 258 s each on 8 vCPUs (AMD EPYC, Intel Xeon).", "r²SCAN+rVV10 points that relax a cluster (first steps chosen on PET-MAD-S v1.6.0, corrected to them), in the DFT code, 7 runs (126 atoms): 46 to 769 s each on 8 vCPUs (AMD EPYC, Intel Xeon).", "r²SCAN+rVV10 points that relax a cluster (first steps chosen on PET-OMat-S v1.0.0, corrected to them), in the DFT code, 5 runs (126 atoms): 129 to 1,208 s each on 8 vCPUs (AMD EPYC, Intel Xeon).", "r²SCAN+rVV10 points that relax a cluster, with the search for lower states (first steps chosen on PET-MAD-S v1.6.0, corrected to them), in the DFT code, 3 runs (126 atoms): 599 to 1,395 s each on 32 vCPUs (AMD EPYC, Intel Xeon).", "r²SCAN+rVV10 points that relax a cluster, with the search for lower states (first steps chosen on PET-OMat-S v1.0.0, corrected to them), in the DFT code, 2 runs (126 atoms): 719 to 1,441 s each on 32 vCPUs (Intel Xeon).", "search for a cluster's structures at the lone adatom's depth, on the learned potential PET-MAD-S v1.6.0, 2 runs (126 atoms): 230 to 279 s each on 16 vCPUs (AMD EPYC, Intel Xeon).", "search for a cluster's structures at the lone adatom's depth, on the learned potential PET-OMat-S v1.0.0, 2 runs (126 atoms): 170 to 307 s each on 16 vCPUs (AMD EPYC, Intel Xeon).", "r²SCAN+rVV10 points of a first look at a cluster (first steps chosen on PET-MAD-S v1.6.0, corrected to them), in the DFT code, 5 runs (126 atoms): 21 to 41 s each on one H100.", "r²SCAN+rVV10 points of a first look at a cluster (first steps chosen on PET-OMat-S v1.0.0, corrected to them), in the DFT code, 4 runs (126 atoms): 17 to 22 s each on one H100.", "r²SCAN+rVV10 points that relax a cluster (first steps chosen on PET-MAD-S v1.6.0, corrected to them), in the DFT code (126 atoms): 21 s on one H100.", "RPBE points that relax a cluster, with the search for lower states (first steps chosen on PET-OMat-S v1.0.0, corrected to them), in the DFT code, 2 runs (126 atoms): 666 to 690 s each on 32 vCPUs (AMD EPYC, Intel Xeon).", "PBEsol points that relax a cluster, with the search for lower states (first steps chosen on PET-OMat-S v1.0.0, corrected to them), in the DFT code, 2 runs (126 atoms): 355 to 368 s each on 32 vCPUs (AMD EPYC, Intel Xeon).", "r²SCAN+rVV10 single points of a cluster lifted off its slab, with the search for lower states, in the DFT code, 2 runs (6 atoms): 134 to 184 s each on 8 vCPUs (AMD EPYC, Intel Xeon)."]}